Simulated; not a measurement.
{"series": "Core-level shifts of the host's atoms around a guest on a site of O next to a vacancy of O in monoclinic ZrO₂", "what_changes": "the guest and the charge, and with them at times the shape or the kind of site", "about": "These values are gathered from the members' own records, and the series may have further members that aren't given here. A pair of members is compared in the methods that have both. The methods disagree on it if two put it in opposite orders, each by more than any stated margin, and it's otherwise too close to tell if one is within that margin. Signs are counted likewise. A percentage is null where the mean size is within the margin. Agreement between methods doesn't show that they're right.", "quantities": [{"quantity": "the Zr 3d shift of the defect's own Zr, or else of the one whose bonds it changes most, or if our count of bonds finds none, of the one within 5.5 Å that has the largest initial-state shift, against its own site in the perfect crystal (or, if it's on none, the mean of the sites), in eV", "methods_and_checks": ["Each is a ΔSCF shift in VASP, with a whole core hole, on r²SCAN's structure in a cell of 144 sites, and is positive for a higher binding energy. A small v is a vacancy. This method missed its lab check: r²SCAN's shifts of hosts' atoms were a mean 56% off those measured for the same bonds at surfaces, at interfaces and in films, mostly too large at charged defects and too small at neutral ones, and its shifts of guests were 89% off. That of Si–H in silicon had the wrong sign, and no metal's line was checked."], "members": [{"member": "C_O–v_O(-2)", "note": "The Zr is on or near a site of its own, 2.1 Å from the nearest part of the defect, and has 5 O at 2.09 to 2.26 Å and 1 C at 2.14 Å. The empty site of O is of kind 1 of 2, which has 4 Zr at 2.15 to 2.27 Å in the perfect crystal. The site of O that holds C is of kind 1 of 2, which has 4 Zr at 2.15 to 2.27 Å in the perfect crystal.", "r²SCAN": -2.12, "HSE06": -2.26, "PBEsol": -1.93}, {"member": "C_O–v_O(0)", "note": "The Zr is on or near a site of its own, 2.1 Å from the nearest part of the defect, and has 5 O at 2.07 to 2.32 Å and 1 C at 2.09 Å. The empty site of O is of kind 2 of 2, which has 3 Zr at 2.05 to 2.16 Å in the perfect crystal. The site of O that holds C is of kind 1 of 2, which has 4 Zr at 2.15 to 2.27 Å in the perfect crystal.", "r²SCAN": -1.19, "HSE06": -1.27, "PBEsol": -1.09}, {"member": "Cl_O–v_O(+1)", "note": "The Zr is on or near a site of its own, 2.1 Å from the nearest part of the defect, and has 5 O at 2.06 to 2.24 Å and 1 Cl at 2.53 Å. The empty site of O is of kind 2 of 2, which has 3 Zr at 2.05 to 2.16 Å in the perfect crystal. The empty site of O is of kind 2 of 2, which has 3 Zr at 2.05 to 2.16 Å in the perfect crystal.", "r²SCAN": -0.65, "HSE06": -0.79, "PBEsol": -0.51}, {"member": "Cl_O–v_O(+3)", "note": "The Zr is on or near a site of its own, 2.4 Å from the nearest part of the defect, and has 5 O at 2.00 to 2.18 Å and 1 Cl at 2.51 Å. The empty site of O is of kind 2 of 2, which has 3 Zr at 2.05 to 2.16 Å in the perfect crystal. The empty site of O is of kind 2 of 2, which has 3 Zr at 2.05 to 2.16 Å in the perfect crystal.", "r²SCAN": 0.72, "HSE06": 0.78, "PBEsol": 0.68}, {"member": "Cl_O–v_O(-1)", "note": "The Zr is on or near a site of its own, 2.1 Å from the nearest part of the defect, and has 5 O at 2.13 to 2.34 Å and 1 Cl at 2.43 Å. The empty site of O is of kind 2 of 2, which has 3 Zr at 2.05 to 2.16 Å in the perfect crystal. The site of O that holds Cl is of kind 2 of 2, which has 3 Zr at 2.05 to 2.16 Å in the perfect crystal. With the hole the far atoms feel only part of the charge that they do of a hole in the perfect crystal (64% in r²SCAN and 59% in PBEsol). So some charge may have fallen towards that hole, or another final state may lie close by, and this shift is less sure.", "r²SCAN": -2.85, "HSE06": -3.29, "PBEsol": -2.43}, {"member": "F_O–v_O(+1)", "note": "The Zr is on or near a site of its own, 2.2 Å from the nearest part of the defect, and has 5 O at 2.05 to 2.21 Å and 1 F at 2.17 Å. The empty site of O is of kind 1 of 2, which has 4 Zr at 2.15 to 2.27 Å in the perfect crystal. The site of O that holds F is of kind 2 of 2, which has 3 Zr at 2.05 to 2.16 Å in the perfect crystal.", "r²SCAN": -0.46, "HSE06": -0.54, "PBEsol": -0.34}, {"member": "F_O–v_O(-1)", "note": "The Zr is on or near a site of its own, 2.0 Å from the nearest part of the defect, and has 5 O at 2.10 to 2.25 Å and 1 F at 2.23 Å. The empty site of O is of kind 1 of 2, which has 4 Zr at 2.15 to 2.27 Å in the perfect crystal. The site of O that holds F is of kind 2 of 2, which has 3 Zr at 2.05 to 2.16 Å in the perfect crystal. With the hole the far atoms feel only part of the charge that they do of a hole in the perfect crystal (70% in PBEsol). So some charge may have fallen towards that hole, or another final state may lie close by, and this shift is less sure.", "r²SCAN": -2.58, "HSE06": -3.02, "PBEsol": -2.19}, {"member": "N_O–v_O(+1)", "note": "The Zr is on or near a site of its own, 2.1 Å from the nearest part of the defect, and has 5 O at 2.06 to 2.27 Å and 1 N at 2.08 Å. The empty site of O is of kind 2 of 2, which has 3 Zr at 2.05 to 2.16 Å in the perfect crystal. The site of O that holds N is of kind 1 of 2, which has 4 Zr at 2.15 to 2.27 Å in the perfect crystal. Another Zr's initial-state shift in r²SCAN is the other way, +0.39 eV against this one's -0.19.", "r²SCAN": -0.3, "HSE06": -0.31, "PBEsol": -0.26}, {"member": "N_O–v_O(-1)", "note": "The Zr is on or near a site of its own, 2.1 Å from the nearest part of the defect, and has 5 O at 2.08 to 2.25 Å and 1 N at 2.14 Å. The empty site of O is of kind 1 of 2, which has 4 Zr at 2.15 to 2.27 Å in the perfect crystal. The site of O that holds N is of kind 1 of 2, which has 4 Zr at 2.15 to 2.27 Å in the perfect crystal.", "r²SCAN": -1.37, "HSE06": -1.48, "PBEsol": -1.23}], "agreement": {"margin": 0.1, "all methods": {"on_each_member's_sign": {"agree": 9, "disagree": 0}, "on_each_pair's_order": {"agree": 35, "disagree": 0, "too_close_to_tell": 1}}, "HSE06 against r²SCAN": {"on_each_member's_sign": {"agree": 9, "disagree": 0}, "on_each_pair's_order": {"agree": 36, "disagree": 0}, "mean_difference": -0.153, "mean_absolute_difference_as_percent_of_the_mean_size": 12.3, "mean_absolute_difference_in_changes_between_members_as_percent_of_their_mean_size": 13.8}, "PBEsol against r²SCAN": {"on_each_member's_sign": {"agree": 9, "disagree": 0}, "on_each_pair's_order": {"agree": 35, "disagree": 0, "too_close_to_tell": 1}, "mean_difference": 0.167, "mean_absolute_difference_as_percent_of_the_mean_size": 12.9, "mean_absolute_difference_in_changes_between_members_as_percent_of_their_mean_size": 12.3}}}, {"quantity": "the O 1s shift of any O that is bonded to H, or else of the defect's own O, or else of the one whose bonds it changes most, or if our count of bonds finds none, of the one within 5.5 Å that has the largest initial-state shift, against its own site in the perfect crystal (or, if it's on none, the mean of the sites), in eV", "methods_and_checks": ["Each is a ΔSCF shift in VASP, with a whole core hole, on r²SCAN's structure in a cell of 144 sites, and is positive for a higher binding energy. A small v is a vacancy. This method missed its lab check: r²SCAN's shifts of hosts' atoms were a mean 56% off those measured for the same bonds at surfaces, at interfaces and in films, mostly too large at charged defects and too small at neutral ones, and its shifts of guests were 89% off. That of Si–H in silicon had the wrong sign, and no metal's line was checked."], "members": [{"member": "C_O–v_O(-2)", "note": "The O is on or near a site of its own, 2.6 Å from the nearest part of the defect, and has 3 Zr at 2.00 to 2.18 Å. It was chosen for its initial-state shift. The empty site of O is of kind 1 of 2, which has 4 Zr at 2.15 to 2.27 Å in the perfect crystal. The site of O that holds C is of kind 1 of 2, which has 4 Zr at 2.15 to 2.27 Å in the perfect crystal.", "r²SCAN": -0.68, "HSE06": -0.72, "PBEsol": -0.63}, {"member": "C_O–v_O(0)", "note": "The O is on or near a site of its own, 4.1 Å from the nearest part of the defect, and has 4 Zr at 2.05 to 2.31 Å. It was chosen for its initial-state shift. The empty site of O is of kind 2 of 2, which has 3 Zr at 2.05 to 2.16 Å in the perfect crystal. The site of O that holds C is of kind 1 of 2, which has 4 Zr at 2.15 to 2.27 Å in the perfect crystal. Another O's initial-state shift in r²SCAN is the other way, -0.27 eV against this one's +0.36.", "r²SCAN": 0.36, "HSE06": 0.37, "PBEsol": 0.34}, {"member": "Cl_O–v_O(+1)", "note": "The O is on or near a site of its own, 4.4 Å from the nearest part of the defect, and has 4 Zr at 2.06 to 2.31 Å. It was chosen for its initial-state shift. The empty site of O is of kind 2 of 2, which has 3 Zr at 2.05 to 2.16 Å in the perfect crystal. The empty site of O is of kind 2 of 2, which has 3 Zr at 2.05 to 2.16 Å in the perfect crystal.", "r²SCAN": 0.54, "HSE06": 0.56, "PBEsol": 0.51}, {"member": "Cl_O–v_O(+3)", "note": "The O is on or near a site of its own, 3.0 Å from the nearest part of the defect, and has 4 Zr at 2.03 to 2.33 Å. It was chosen for its initial-state shift. The empty site of O is of kind 2 of 2, which has 3 Zr at 2.05 to 2.16 Å in the perfect crystal. The empty site of O is of kind 2 of 2, which has 3 Zr at 2.05 to 2.16 Å in the perfect crystal.", "r²SCAN": 0.95, "HSE06": 0.97, "PBEsol": 0.91}, {"member": "Cl_O–v_O(-1)", "note": "The O is on or near a site of its own, 3.0 Å from the nearest part of the defect, and has 4 Zr at 2.16 to 2.30 Å. It was chosen for its initial-state shift. The empty site of O is of kind 2 of 2, which has 3 Zr at 2.05 to 2.16 Å in the perfect crystal. The site of O that holds Cl is of kind 2 of 2, which has 3 Zr at 2.05 to 2.16 Å in the perfect crystal. Another O's initial-state shift in r²SCAN is the other way, +0.25 eV against this one's -0.29.", "r²SCAN": -0.43, "HSE06": -0.48, "PBEsol": -0.38}, {"member": "F_O–v_O(+1)", "note": "The O is on or near a site of its own, 2.6 Å from the nearest part of the defect, and has 4 Zr at 2.13 to 2.33 Å. It was chosen for its initial-state shift. The empty site of O is of kind 1 of 2, which has 4 Zr at 2.15 to 2.27 Å in the perfect crystal. The site of O that holds F is of kind 2 of 2, which has 3 Zr at 2.05 to 2.16 Å in the perfect crystal.", "r²SCAN": 0.37, "HSE06": 0.37, "PBEsol": 0.38}, {"member": "F_O–v_O(-1)", "note": "The O is on or near a site of its own, 3.6 Å from the nearest part of the defect, and has 3 Zr at 2.05 to 2.15 Å. It was chosen for its initial-state shift. The empty site of O is of kind 1 of 2, which has 4 Zr at 2.15 to 2.27 Å in the perfect crystal. The site of O that holds F is of kind 2 of 2, which has 3 Zr at 2.05 to 2.16 Å in the perfect crystal. With the hole the lowest empty level lies only 0.18 eV in PBEsol above the highest filled one, at this k-point. So some charge may have fallen towards that hole, or another final state may lie close by, and this shift is less sure.", "r²SCAN": -0.45, "HSE06": -0.5, "PBEsol": -0.39}, {"member": "N_O–v_O(+1)", "note": "The O is on or near a site of its own, 4.1 Å from the nearest part of the defect, and has 4 Zr at 2.04 to 2.32 Å. It was chosen for its initial-state shift. The empty site of O is of kind 2 of 2, which has 3 Zr at 2.05 to 2.16 Å in the perfect crystal. The site of O that holds N is of kind 1 of 2, which has 4 Zr at 2.15 to 2.27 Å in the perfect crystal.", "r²SCAN": 0.51, "HSE06": 0.52, "PBEsol": 0.49}, {"member": "N_O–v_O(-1)", "note": "The O is on or near a site of its own, 2.6 Å from the nearest part of the defect, and has 3 Zr at 2.03 to 2.17 Å and 1 N at 2.58 Å. It was chosen for its initial-state shift. The empty site of O is of kind 1 of 2, which has 4 Zr at 2.15 to 2.27 Å in the perfect crystal. The site of O that holds N is of kind 1 of 2, which has 4 Zr at 2.15 to 2.27 Å in the perfect crystal.", "r²SCAN": -0.38, "HSE06": -0.41, "PBEsol": -0.35}], "agreement": {"margin": 0.1, "all methods": {"on_each_member's_sign": {"agree": 9, "disagree": 0}, "on_each_pair's_order": {"agree": 31, "disagree": 0, "too_close_to_tell": 5}}, "HSE06 against r²SCAN": {"on_each_member's_sign": {"agree": 9, "disagree": 0}, "on_each_pair's_order": {"agree": 31, "disagree": 0, "too_close_to_tell": 5}, "mean_difference": -0.0122, "mean_absolute_difference_as_percent_of_the_mean_size": 4.9, "mean_absolute_difference_in_changes_between_members_as_percent_of_their_mean_size": 5.2}, "PBEsol against r²SCAN": {"on_each_member's_sign": {"agree": 9, "disagree": 0}, "on_each_pair's_order": {"agree": 31, "disagree": 0, "too_close_to_tell": 5}, "mean_difference": 0.01, "mean_absolute_difference_as_percent_of_the_mean_size": 6.6, "mean_absolute_difference_in_changes_between_members_as_percent_of_their_mean_size": 6.8}}}]}